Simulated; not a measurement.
{"series": "Whole layers on bare TiC(100)", "what_changes": "the metal", "about": "These values are gathered from the members' own records, and the series may have further members that aren't given here. A pair of members is compared in the methods that have both. The methods disagree on it if two put it in opposite orders, each by more than any stated margin, and it's otherwise too close to tell if one is within that margin. Signs are counted likewise. A percentage is null where the mean size is within the margin. Agreement between methods doesn't show that they're right.", "quantities": [{"quantity": "layer 1's energy per atom over the bulk metal, in eV", "methods_and_checks": ["Slab DFT in our DFT code, on pseudomorphic layers in the face's smallest cell, whose stacking r²SCAN+rVV10 chose and each method relaxed (VASP's values are single points). A negative first layer wets. This method missed our own mark against measurements. In r²SCAN+rVV10 the first layer's sign gave the observed growth in 29 of 35 pairs, and wrongly said 'wets' in 1 and 'does not wet' in 5, while guessing that metals alone are wetted gets 29. Most of the latter misses are cobalt's. Real growth needn't be in equilibrium, and no nitride or carbide was among those pairs. On twelve of their own faces, metals' layers, which should be zero, were within 0.04 eV of it (about 1% of their cohesive energies). The smallest cell can hold a layer that isn't stable. "], "members": [{"member": "Ag", "r²SCAN+rVV10": 0.57, "PBEsol": 0.5, "rev-vdW-DF2": 0.42, "RPBE": 0.4}, {"member": "Al", "r²SCAN+rVV10": -0.29, "PBEsol": -0.32, "rev-vdW-DF2": -0.39, "RPBE": -0.18}, {"member": "Au", "r²SCAN+rVV10": 0.58, "PBEsol": 0.47, "rev-vdW-DF2": 0.39, "RPBE": 0.37}, {"member": "Co", "r²SCAN+rVV10": 1.18, "PBEsol": 1.3, "rev-vdW-DF2": 1.19, "RPBE": 1.17}, {"member": "Cu", "r²SCAN+rVV10": 0.89, "PBEsol": 0.81, "rev-vdW-DF2": 0.69, "RPBE": 0.68}, {"member": "Fe", "r²SCAN+rVV10": 0.97, "PBEsol": 1.21, "rev-vdW-DF2": 1.1, "RPBE": 1.0}, {"member": "Hf", "r²SCAN+rVV10": 0.12, "PBEsol": 0.08, "rev-vdW-DF2": 0.06, "RPBE": 0.22}, {"member": "Ir", "r²SCAN+rVV10": 1.03, "PBEsol": 0.98, "rev-vdW-DF2": 0.85, "RPBE": 0.81}, {"member": "Mg", "r²SCAN+rVV10": -0.48, "PBEsol": -0.48, "rev-vdW-DF2": -0.5, "RPBE": -0.29}, {"member": "Mo", "r²SCAN+rVV10": 1.35, "PBEsol": 1.26, "rev-vdW-DF2": 1.18, "RPBE": 1.17}, {"member": "Nb", "note": "Its own record lists doubts.", "r²SCAN+rVV10": 0.54, "PBEsol": 0.55, "rev-vdW-DF2": 0.51, "RPBE": 0.55}, {"member": "Ni", "note": "Its own record lists doubts.", "r²SCAN+rVV10": 0.98, "PBEsol": 0.81, "rev-vdW-DF2": 0.7, "RPBE": 0.69}, {"member": "Os", "r²SCAN+rVV10": 1.96, "PBEsol": 1.83, "rev-vdW-DF2": 1.69, "RPBE": 1.67}, {"member": "Pd", "note": "Its own record lists doubts.", "r²SCAN+rVV10": 0.22, "PBEsol": 0.15, "rev-vdW-DF2": 0.1, "RPBE": 0.05}, {"member": "Pt", "note": "Its own record lists doubts.", "r²SCAN+rVV10": 0.38, "PBEsol": 0.33, "rev-vdW-DF2": 0.25, "RPBE": 0.22}, {"member": "Re", "r²SCAN+rVV10": 1.99, "PBEsol": 1.88, "rev-vdW-DF2": 1.75, "RPBE": 1.75}, {"member": "Rh", "r²SCAN+rVV10": 0.53, "PBEsol": 0.51, "rev-vdW-DF2": 0.43, "RPBE": 0.34}, {"member": "Ru", "r²SCAN+rVV10": 1.34, "PBEsol": 1.26, "rev-vdW-DF2": 1.16, "RPBE": 1.08}, {"member": "Ta", "note": "Its own record lists doubts.", "r²SCAN+rVV10": 0.8, "PBEsol": 0.78, "rev-vdW-DF2": 0.72, "RPBE": 0.76}, {"member": "Ti", "r²SCAN+rVV10": 0.0, "PBEsol": 0.14, "rev-vdW-DF2": 0.13, "RPBE": 0.17}, {"member": "V", "note": "Its own record lists doubts.", "r²SCAN+rVV10": 0.73, "PBEsol": 1.05, "rev-vdW-DF2": 0.99, "RPBE": 0.92}, {"member": "W", "r²SCAN+rVV10": 1.8, "PBEsol": 1.65, "rev-vdW-DF2": 1.54, "RPBE": 1.57}, {"member": "Zn", "r²SCAN+rVV10": 0.13, "PBEsol": 0.09, "rev-vdW-DF2": 0.01, "RPBE": 0.08}, {"member": "Zr", "r²SCAN+rVV10": -0.12, "PBEsol": -0.16, "rev-vdW-DF2": -0.15, "RPBE": 0.0}], "agreement": {"margin": 0.04, "PBEsol against r²SCAN+rVV10": {"on_each_member's_sign": {"agree": 23, "disagree": 0, "too_close_to_tell": 1}, "on_each_pair's_order": {"agree": 253, "disagree": 7, "too_close_to_tell": 16}, "mean_difference": -0.0217, "mean_absolute_difference_as_percent_of_the_mean_size": 11.5, "mean_absolute_difference_in_changes_between_members_as_percent_of_their_mean_size": 15.4}, "rev-vdW-DF2 against r²SCAN+rVV10": {"on_each_member's_sign": {"agree": 22, "disagree": 0, "too_close_to_tell": 2}, "on_each_pair's_order": {"agree": 252, "disagree": 7, "too_close_to_tell": 17}, "mean_difference": -0.0992, "mean_absolute_difference_as_percent_of_the_mean_size": 18.1, "mean_absolute_difference_in_changes_between_members_as_percent_of_their_mean_size": 19.0}, "RPBE against r²SCAN+rVV10": {"on_each_member's_sign": {"agree": 22, "disagree": 0, "too_close_to_tell": 2}, "on_each_pair's_order": {"agree": 251, "disagree": 11, "too_close_to_tell": 14}, "mean_difference": -0.0833, "mean_absolute_difference_as_percent_of_the_mean_size": 20.2, "mean_absolute_difference_in_changes_between_members_as_percent_of_their_mean_size": 24.0}}}, {"quantity": "layer 2's energy per atom over the bulk metal, in eV", "methods_and_checks": ["Slab DFT in our DFT code, on pseudomorphic layers in the face's smallest cell, whose stacking r²SCAN+rVV10 chose and each method relaxed (VASP's values are single points). A negative first layer wets. This method missed our own mark against measurements. In r²SCAN+rVV10 the first layer's sign gave the observed growth in 29 of 35 pairs, and wrongly said 'wets' in 1 and 'does not wet' in 5, while guessing that metals alone are wetted gets 29. Most of the latter misses are cobalt's. Real growth needn't be in equilibrium, and no nitride or carbide was among those pairs. On twelve of their own faces, metals' layers, which should be zero, were within 0.04 eV of it (about 1% of their cohesive energies). The smallest cell can hold a layer that isn't stable. "], "members": [{"member": "Ag", "r²SCAN+rVV10": -0.41, "PBEsol": -0.42, "rev-vdW-DF2": -0.37, "RPBE": -0.35}, {"member": "Al", "r²SCAN+rVV10": -0.12, "PBEsol": -0.11, "rev-vdW-DF2": -0.11, "RPBE": -0.1}, {"member": "Au", "r²SCAN+rVV10": -0.49, "PBEsol": -0.48, "rev-vdW-DF2": -0.44, "RPBE": -0.44}, {"member": "Co", "r²SCAN+rVV10": -0.5, "PBEsol": -0.36, "rev-vdW-DF2": -0.4, "RPBE": -0.48}, {"member": "Cu", "r²SCAN+rVV10": -0.44, "PBEsol": -0.42, "rev-vdW-DF2": -0.43, "RPBE": -0.43}, {"member": "Fe", "r²SCAN+rVV10": -0.37, "PBEsol": -0.51, "rev-vdW-DF2": -0.51, "RPBE": -0.48}, {"member": "Hf", "r²SCAN+rVV10": -0.28, "PBEsol": -0.27, "rev-vdW-DF2": -0.24, "RPBE": -0.21}, {"member": "Ir", "r²SCAN+rVV10": 0.35, "PBEsol": 0.3, "rev-vdW-DF2": 0.29, "RPBE": 0.25}, {"member": "Mg", "r²SCAN+rVV10": 0.05, "PBEsol": 0.06, "rev-vdW-DF2": 0.06, "RPBE": 0.08}, {"member": "Mo", "r²SCAN+rVV10": -0.13, "PBEsol": -0.19, "rev-vdW-DF2": -0.12, "RPBE": -0.02}, {"member": "Nb", "note": "Its own record lists doubts.", "r²SCAN+rVV10": 0.31, "PBEsol": 0.29, "rev-vdW-DF2": 0.27, "RPBE": 0.25}, {"member": "Ni", "note": "Its own record lists doubts.", "r²SCAN+rVV10": -0.12, "PBEsol": 0.07, "rev-vdW-DF2": 0.03, "RPBE": -0.01}, {"member": "Os", "r²SCAN+rVV10": -0.21, "PBEsol": -0.14, "rev-vdW-DF2": -0.15, "RPBE": -0.19}, {"member": "Pd", "note": "Its own record lists doubts.", "r²SCAN+rVV10": 0.08, "PBEsol": 0.05, "rev-vdW-DF2": 0.01, "RPBE": -0.03}, {"member": "Pt", "note": "Its own record lists doubts.", "r²SCAN+rVV10": 0.05, "PBEsol": 0.01, "rev-vdW-DF2": -0.01, "RPBE": -0.06}, {"member": "Re", "r²SCAN+rVV10": -1.03, "PBEsol": -0.98, "rev-vdW-DF2": -0.93, "RPBE": -0.91}, {"member": "Rh", "r²SCAN+rVV10": 0.28, "PBEsol": 0.42, "rev-vdW-DF2": 0.39, "RPBE": 0.32}, {"member": "Ru", "r²SCAN+rVV10": -0.13, "PBEsol": 0.05, "rev-vdW-DF2": 0.03, "RPBE": -0.03}, {"member": "Ta", "note": "Its own record lists doubts.", "r²SCAN+rVV10": 0.3, "PBEsol": 0.22, "rev-vdW-DF2": 0.21, "RPBE": 0.19}, {"member": "Ti", "r²SCAN+rVV10": -0.25, "PBEsol": -0.34, "rev-vdW-DF2": -0.34, "RPBE": -0.32}, {"member": "V", "note": "Its own record lists doubts.", "r²SCAN+rVV10": -0.17, "PBEsol": -0.39, "rev-vdW-DF2": -0.38, "RPBE": -0.26}, {"member": "W", "r²SCAN+rVV10": 0.01, "PBEsol": -0.08, "rev-vdW-DF2": 0.0, "RPBE": 0.13}, {"member": "Zn", "r²SCAN+rVV10": -0.1, "PBEsol": -0.09, "rev-vdW-DF2": -0.04, "RPBE": 0.0}, {"member": "Zr", "r²SCAN+rVV10": -0.09, "PBEsol": -0.07, "rev-vdW-DF2": -0.06, "RPBE": -0.04}], "agreement": {"margin": 0.04, "PBEsol against r²SCAN+rVV10": {"on_each_member's_sign": {"agree": 20, "disagree": 2, "too_close_to_tell": 2}, "on_each_pair's_order": {"agree": 219, "disagree": 11, "too_close_to_tell": 46}, "mean_difference": 0.00125, "mean_absolute_difference_as_percent_of_the_mean_size": 27.0, "mean_absolute_difference_in_changes_between_members_as_percent_of_their_mean_size": 31.2}, "rev-vdW-DF2 against r²SCAN+rVV10": {"on_each_member's_sign": {"agree": 18, "disagree": 0, "too_close_to_tell": 6}, "on_each_pair's_order": {"agree": 219, "disagree": 5, "too_close_to_tell": 52}, "mean_difference": 0.00708, "mean_absolute_difference_as_percent_of_the_mean_size": 27.3, "mean_absolute_difference_in_changes_between_members_as_percent_of_their_mean_size": 29.6}, "RPBE against r²SCAN+rVV10": {"on_each_member's_sign": {"agree": 16, "disagree": 1, "too_close_to_tell": 7}, "on_each_pair's_order": {"agree": 224, "disagree": 6, "too_close_to_tell": 46}, "mean_difference": 0.0113, "mean_absolute_difference_as_percent_of_the_mean_size": 28.5, "mean_absolute_difference_in_changes_between_members_as_percent_of_their_mean_size": 27.7}}}]}